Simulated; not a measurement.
{"material": "Pnnm FeSe₂(101) on I4/mcm KN₃(112)", "family": "junctions of semiconductors and insulators", "design": {"substrate": "KN3", "film": "FeSe2", "fit": 1}, "method": "One abrupt interface between two stoichiometric slabs in vacuum, at 0 K, with the film strained to the substrate. Indices are on the axes of each space group's standard setting. Each crystal was relaxed beforehand in r²SCAN+rVV10 in VASP. The learned potential PET-MAD ranked its faces and endings, and with D3 chose the arrangement, and but for magnetic metals and some other magnets set the film's thinning and inner displacements and each slab's far face, which DFT holds as they are. r²SCAN+rVV10 in our DFT code (PAW, 480 eV, dipole correction) relaxed up to 6 Å on each side of the interface, and the same atoms of each slab alone, for up to three pairs of endings. The values are those of the pair with the highest work of separation less the cost of its two cuts, which is the potential's less what the bare slabs gain in DFT. Band edges are those of the unstrained bulk crystals in HSE06, plus any spin–orbit shift, lined up by the atoms' potentials in each slab's middle, and followed to the interface along any field there. The spin–orbit shifts of FeSe₂ are from r²SCAN in VASP.", "check_against_measurements": {"summary": "The valence offsets were compared with published measurements on 103 pairs, whatever face was measured, and the conduction offsets on 40, many of them derived from measured gaps. They were 0.91 and 0.93 eV off (root mean square). Half of the valence offsets were within 0.38 eV, but 19 missed by over 1 eV, and the worst by 3.9 eV. Sorted afterwards, those with a face that is said to be made neutral by a partly filled plane, or with a warning of a field, did no better than predicting no change, and those with a gap of over 6 eV were about 1.2 eV off. The work and the dipole are unchecked. About a fifth of the library was added after this comparison: most of its magnets, ordered alloys and semimetals, every crystal of over 24 atoms, and those with Pr, Nd or a noble gas.", "properties": {"valence offset": {"bar": "missed, with a mean error in a change of 0.92 eV, against a bar of 0.35 and 1.76 for predicting no change", "least_change_taken_as_resolved": "0.95 eV"}, "conduction offset": {"bar": "missed, with a mean error in a change of 0.70 eV, against a bar of 0.35 and 1.42 for predicting no change", "least_change_taken_as_resolved": "0.95 eV"}}}, "warnings": ["Nothing tests how far the two crystals would react in time, or whether this interface could be grown. Other faces, endings or oxygen contents can give very different values."], "caution": "Some of these results are doubtful; see the notes after them.", "substrate": {"formula": "KN3", "space_group": "I4/mcm", "lattice_lengths_A": [6.058, 6.058, 6.907], "face": "(112)", "cells_in_the_ending": 1, "outer_planes_before_relaxing": "N, K₂N₄ at 0.7 Å, N at 1.5 Å, N at 2.7 Å", "on_the_relaxed_bare_face": "each element's outermost atom lies at a depth of 0.0 Å for N and 0.6 Å for K", "hse06_gap_eV": 5.52, "r2scan_rvv10_gap_without_spin_orbit_coupling_eV": 4.62, "spin_orbit_coupling_included": false, "bare_ionisation_energy_eV": 5.5, "bare_electron_affinity_eV": -0.02}, "film": {"formula": "FeSe2", "space_group": "Pnnm", "lattice_lengths_A": [4.77, 5.745, 3.572], "face": "(101)", "cells_in_the_ending": 1, "outer_planes_before_relaxing": "Se₂, Fe₂ at 0.6 Å, Se₂ at 1.2 Å, Se₂ at 2.9 Å", "on_the_relaxed_bare_face": "each element's outermost atom lies at a depth of 0.0 Å for Se and 0.8 Å for Fe", "note": "The lattice lengths are the unstrained crystal's, and the bare levels the strained film's.", "hse06_gap_eV": 1.55, "r2scan_rvv10_gap_without_spin_orbit_coupling_eV": 0.79, "spin_orbit_coupling_included": true, "bare_ionisation_energy_eV": 5.39, "bare_electron_affinity_eV": 3.83}, "fit": "3 cells of FeSe₂(101) on 2 of KN₃(112), with [010] along [11-1], in 94.3 Å² and 256 atoms; the film is strained by −4.2% and −4.2% in the plane and +1.8% along its normal", "values": {"valence_offset_eV": 1.65, "conduction_offset_eV": -2.32, "work_of_separation_J_per_m2": 0.41, "shortest_distance_across_A": 2.0, "interface_dipole_eV": 1.53, "alignment": "straddling (type I), with the lower conduction edge in FeSe₂ and the higher valence edge in FeSe₂"}, "standard_errors": {}, "definitions": {"valence_offset_eV": "The film's valence edge less the substrate's.", "conduction_offset_eV": "The film's conduction edge less the substrate's.", "work_of_separation_J_per_m2": "The energy to part the interface into two relaxed slabs, with the film still strained.", "shortest_distance_across_A": "The shortest distance between an atom of the substrate and one of the film.", "interface_dipole_eV": "How far joining raises the film's levels against the substrate's, from where a common vacuum level puts them."}, "search": ["the learned potential PET-MAD, with D3's dispersion, relaxed 32 placings, and has a work of separation of 0.37 J/m² for this one", "KN₃ ends, before relaxing and in one cell of its face, in N, K₂N₄ at 0.7 Å, N at 1.5 Å, N at 2.7 Å", "FeSe₂ ends, before relaxing and in one cell of its face, in Se₂, Fe₂ at 0.6 Å, Se₂ at 1.2 Å, Se₂ at 2.9 Å"], "other_endings": [], "bonding": "shortest distance across 2.00 Å (Fe–N, the film's atom first); contacts within 1.17 times their covalent radii and 0.7 Å of both atoms' shortest: Fe–N 2.1 per nm² at 2.00–2.15 Å, Se–K 6.4 per nm² at 3.07–3.38 Å", "structure": {"cell_A": [[5.503, 0.0, 0.0], [0.0, 17.136, 0.0], [0.0, 0.0, 56.0]], "symbols": "N K K N N N N N N K K N N N N N N K K N N N N N N K K N N N N N N K K N N N N N N K K N N N N N N K K N N N N N N K K N N N N N N K K N N N N N N K K N N N N N N K K N N N N N N K K N N N N N N K K N N N N N N K K N N N N N Se Se Fe Fe Se Se Se Se Fe Fe Se Se Se Se Fe Fe Se Se Se Se Fe Fe Se Se Se Se Fe Fe Se Se Se Se Fe Fe Se Se Se Se Fe Fe Se Se Se Se Fe Fe Se Se Se Se Fe Fe Se Se Se Se Fe Fe Se Se Se Se Fe Fe Se Se Se Se Fe Fe Se Se Se Se Fe Fe Se Se Se Se Fe Fe Se Se Se Se Fe Fe Se Se Se Se Fe Fe Se Se Se Se Fe Fe Se Se Se Se Fe Fe Se Se Se Se Fe Fe Se Se Se Se Fe Fe Se Se Se Se Fe Fe Se Se Se Se Fe Fe Se Se Se Se Fe Fe Se Se Se Se Fe Fe Se Se", "substrate_atoms": 112, "positions_from_the_learned_potential_A": [[0.66, 6.43, 7.32], [2.35, 17.06, 7.89], [2.35, 4.36, 7.89], [5.17, 6.43, 7.94], [5.14, 2.14, 7.92], [5.13, 0.97, 7.92], [5.14, 3.32, 7.91], [4.17, 6.43, 8.56], [2.66, 2.14, 9.72], [4.56, 4.3, 10.56], [4.55, 17.13, 10.57], [1.78, 2.14, 10.5], [1.81, 6.42, 10.57], [1.81, 5.25, 10.58], [1.8, 7.6, 10.57], [0.9, 2.14, 11.28], [4.92, 6.43, 12.53], [1.25, -0.0, 13.27], [1.25, 4.28, 13.27], [4.0, 6.43, 13.27], [4.0, 2.14, 13.27], [4.0, 0.96, 13.27], [4.0, 3.32, 13.27], [3.08, 6.43, 14.01], [1.59, 2.14, 15.22], [3.42, 4.28, 15.96], [3.42, -0.0, 15.96], [0.67, 2.14, 15.96], [0.67, 6.43, 15.96], [0.67, 5.24, 15.96], [0.67, 7.61, 15.96], [5.25, 2.14, 16.7], [3.76, 6.43, 17.91], [0.08, -0.0, 18.65], [0.08, 4.28, 18.65], [2.84, 6.43, 18.65], [2.84, 2.14, 18.65], [2.84, 0.96, 18.65], [2.84, 3.32, 18.65], [1.92, 6.43, 19.39], [0.44, 2.14, 20.61], [2.29, 4.31, 21.38], [2.24, 17.12, 21.38], [5.04, 2.14, 21.36], [5.03, 6.4, 21.34], [5.04, 5.23, 21.37], [5.03, 7.58, 21.32], [4.14, 2.13, 22.11], [2.84, 6.42, 23.56], [4.48, 17.06, 23.94], [4.56, 4.17, 24.06], [2.56, 6.39, 24.71], [1.72, 2.15, 24.0], [1.73, 0.98, 24.03], [1.71, 3.33, 23.96], [2.23, 6.32, 25.83], [0.66, 14.99, 7.32], [2.35, 8.49, 7.89], [2.35, 12.93, 7.89], [5.17, 15.0, 7.94], [5.14, 10.71, 7.92], [5.13, 9.53, 7.92], [5.14, 11.89, 7.91], [4.17, 15.0, 8.56], [2.66, 10.71, 9.72], [4.56, 12.86, 10.56], [4.55, 8.56, 10.57], [1.78, 10.71, 10.5], [1.81, 14.99, 10.57], [1.81, 13.82, 10.58], [1.8, 16.17, 10.57], [0.9, 10.71, 11.28], [4.92, 14.99, 12.53], [1.25, 8.57, 13.27], [1.25, 12.85, 13.27], [4.0, 14.99, 13.27], [4.0, 10.71, 13.27], [4.0, 9.53, 13.27], [4.0, 11.89, 13.27], [3.08, 14.99, 14.01], [1.59, 10.71, 15.22], [3.42, 12.85, 15.96], [3.42, 8.57, 15.96], [0.67, 10.71, 15.96], [0.67, 14.99, 15.96], [0.67, 13.81, 15.96], [0.67, 16.18, 15.96], [5.25, 10.71, 16.7], [3.76, 14.99, 17.91], [0.08, 8.57, 18.65], [0.08, 12.85, 18.65], [2.84, 14.99, 18.65], [2.84, 10.71, 18.65], [2.84, 9.53, 18.65], [2.84, 11.89, 18.65], [1.92, 14.99, 19.39], [0.46, 10.71, 20.59], [2.26, 12.87, 21.38], [2.28, 8.54, 21.36], [5.05, 10.72, 21.34], [4.99, 14.99, 21.31], [5.0, 13.81, 21.32], [4.99, 16.16, 21.29], [4.13, 10.73, 22.08], [2.52, 15.0, 23.56], [4.59, 8.63, 23.89], [4.52, 12.9, 23.99], [1.62, 14.98, 24.32], [1.74, 10.68, 23.99], [1.72, 9.51, 23.96], [1.77, 11.86, 24.0], [0.69, 14.96, 25.04], [2.19, 13.23, 48.67], [0.84, 10.38, 48.68], [0.21, 12.43, 47.88], [2.83, 15.29, 47.88], [3.62, 11.69, 47.44], [4.92, 14.55, 47.44], [2.17, 15.19, 45.75], [0.86, 12.33, 45.75], [0.14, 14.41, 45.14], [2.89, 11.55, 45.14], [3.61, 13.63, 44.48], [4.92, 10.78, 44.48], [2.18, 11.5, 42.88], [0.85, 14.36, 42.88], [0.14, 10.74, 42.23], [2.89, 13.59, 42.23], [3.61, 9.97, 41.58], [4.93, 12.83, 41.58], [2.18, 13.55, 39.97], [0.85, 10.69, 39.97], [0.14, 12.79, 39.32], [2.89, 9.93, 39.32], [3.61, 12.02, 38.67], [4.93, 14.88, 38.67], [2.18, 9.89, 37.06], [0.85, 12.75, 37.06], [0.14, 14.84, 36.41], [2.89, 11.98, 36.41], [3.61, 14.07, 35.76], [4.93, 11.22, 35.76], [2.18, 11.94, 34.15], [0.85, 14.8, 34.15], [0.14, 11.18, 33.5], [2.89, 14.03, 33.5], [3.61, 10.41, 32.85], [4.93, 13.27, 32.85], [2.17, 13.99, 31.25], [0.86, 11.13, 31.25], [0.14, 13.22, 30.6], [2.89, 10.36, 30.6], [3.61, 12.44, 29.98], [4.92, 9.58, 29.99], [2.16, 10.26, 28.3], [0.86, 13.12, 28.3], [0.11, 15.23, 27.75], [2.95, 12.37, 27.85], [3.58, 14.43, 27.05], [4.93, 11.58, 27.06], [2.19, 7.52, 48.67], [0.84, 4.67, 48.68], [0.21, 6.72, 47.88], [2.83, 9.58, 47.88], [3.62, 5.98, 47.44], [4.92, 8.83, 47.44], [2.17, 9.47, 45.75], [0.86, 6.62, 45.75], [0.14, 8.69, 45.14], [2.89, 5.84, 45.14], [3.61, 7.92, 44.48], [4.92, 5.07, 44.48], [2.18, 5.78, 42.88], [0.85, 8.64, 42.88], [0.14, 5.02, 42.23], [2.89, 7.88, 42.23], [3.61, 4.26, 41.58], [4.93, 7.12, 41.58], [2.18, 7.84, 39.97], [0.85, 4.98, 39.97], [0.14, 7.08, 39.32], [2.89, 4.22, 39.32], [3.61, 6.31, 38.67], [4.93, 9.17, 38.67], [2.18, 4.18, 37.06], [0.85, 7.03, 37.06], [0.14, 9.13, 36.41], [2.89, 6.27, 36.41], [3.61, 8.36, 35.76], [4.93, 5.51, 35.76], [2.18, 6.23, 34.15], [0.85, 9.09, 34.15], [0.14, 5.47, 33.5], [2.89, 8.32, 33.5], [3.61, 4.7, 32.85], [4.93, 7.56, 32.85], [2.17, 8.26, 31.23], [0.85, 5.42, 31.26], [0.13, 7.5, 30.59], [2.89, 4.65, 30.6], [3.59, 6.73, 29.92], [4.91, 3.88, 29.99], [2.16, 4.55, 28.34], [0.83, 7.4, 28.3], [0.08, 9.51, 27.86], [2.89, 6.64, 27.67], [3.6, 8.76, 27.03], [4.95, 5.86, 27.04], [2.19, 1.81, 48.67], [0.84, 16.09, 48.68], [0.21, 1.01, 47.88], [2.83, 3.87, 47.88], [3.62, 0.27, 47.44], [4.92, 3.12, 47.44], [2.17, 3.76, 45.75], [0.86, 0.91, 45.75], [0.14, 2.98, 45.14], [2.89, 0.12, 45.14], [3.61, 2.21, 44.48], [4.92, 16.49, 44.48], [2.18, 0.07, 42.88], [0.85, 2.93, 42.88], [0.14, 16.45, 42.23], [2.89, 2.17, 42.23], [3.61, 15.68, 41.58], [4.93, 1.4, 41.58], [2.18, 2.12, 39.97], [0.85, 16.41, 39.97], [0.14, 1.36, 39.32], [2.89, 15.64, 39.32], [3.61, 0.6, 38.67], [4.93, 3.46, 38.67], [2.18, 15.6, 37.06], [0.85, 1.32, 37.06], [0.14, 3.42, 36.41], [2.89, 0.56, 36.41], [3.61, 2.65, 35.76], [4.93, 16.93, 35.76], [2.18, 0.52, 34.15], [0.85, 3.37, 34.15], [0.14, 16.89, 33.5], [2.89, 2.61, 33.5], [3.61, 16.12, 32.85], [4.93, 1.85, 32.85], [2.17, 2.57, 31.25], [0.86, 16.85, 31.24], [0.13, 1.8, 30.59], [2.9, 16.08, 30.58], [3.61, 1.02, 29.98], [4.93, 15.29, 29.94], [2.18, 15.98, 28.28], [0.86, 1.71, 28.3], [0.07, 3.82, 27.87], [2.95, 0.96, 27.86], [3.59, 3.03, 27.08], [4.93, 0.2, 27.07]], "relaxed_positions_A": [[0.66, 6.43, 7.32], [2.35, 17.06, 7.89], [2.35, 4.36, 7.89], [5.17, 6.43, 7.94], [5.14, 2.14, 7.92], [5.13, 0.97, 7.92], [5.14, 3.32, 7.91], [4.17, 6.43, 8.56], [2.66, 2.14, 9.72], [4.56, 4.3, 10.56], [4.55, 17.13, 10.57], [1.78, 2.14, 10.5], [1.81, 6.42, 10.57], [1.81, 5.25, 10.58], [1.8, 7.6, 10.57], [0.9, 2.14, 11.28], [4.92, 6.43, 12.53], [1.25, 0.0, 13.27], [1.25, 4.28, 13.27], [4.0, 6.43, 13.27], [4.0, 2.14, 13.27], [4.0, 0.96, 13.27], [4.0, 3.32, 13.27], [3.08, 6.43, 14.01], [1.59, 2.14, 15.22], [3.42, 4.28, 15.96], [3.42, 0.0, 15.96], [0.67, 2.14, 15.96], [0.67, 6.43, 15.96], [0.67, 5.24, 15.96], [0.67, 7.61, 15.96], [5.25, 2.14, 16.7], [3.76, 6.43, 17.91], [0.08, 0.0, 18.65], [0.08, 4.28, 18.65], [2.84, 6.43, 18.65], [2.84, 2.14, 18.65], [2.84, 0.96, 18.65], [2.84, 3.32, 18.65], [1.92, 6.43, 19.39], [0.39, 2.14, 20.59], [2.2, 4.32, 21.36], [2.17, 17.13, 21.37], [4.98, 2.13, 21.33], [4.96, 6.42, 21.28], [4.95, 5.24, 21.29], [4.98, 7.59, 21.26], [4.06, 2.12, 22.06], [2.63, 6.47, 23.34], [4.41, 17.04, 23.89], [4.4, 4.23, 23.96], [2.47, 6.42, 24.51], [1.59, 2.16, 23.96], [1.67, 0.99, 23.99], [1.53, 3.34, 23.93], [2.29, 6.33, 25.66], [0.66, 14.99, 7.32], [2.35, 8.49, 7.89], [2.35, 12.93, 7.89], [5.17, 15.0, 7.94], [5.14, 10.71, 7.92], [5.13, 9.53, 7.92], [5.14, 11.89, 7.91], [4.17, 15.0, 8.56], [2.66, 10.71, 9.72], [4.56, 12.86, 10.56], [4.55, 8.56, 10.57], [1.78, 10.71, 10.5], [1.81, 14.99, 10.57], [1.81, 13.82, 10.58], [1.8, 16.17, 10.57], [0.9, 10.71, 11.28], [4.92, 14.99, 12.53], [1.25, 8.57, 13.27], [1.25, 12.85, 13.27], [4.0, 14.99, 13.27], [4.0, 10.71, 13.27], [4.0, 9.53, 13.27], [4.0, 11.89, 13.27], [3.08, 14.99, 14.01], [1.59, 10.71, 15.22], [3.42, 12.85, 15.96], [3.42, 8.57, 15.96], [0.67, 10.71, 15.96], [0.67, 14.99, 15.96], [0.67, 13.81, 15.96], [0.67, 16.18, 15.96], [5.25, 10.71, 16.7], [3.76, 14.99, 17.91], [0.08, 8.57, 18.65], [0.08, 12.85, 18.65], [2.84, 14.99, 18.65], [2.84, 10.71, 18.65], [2.84, 9.53, 18.65], [2.84, 11.89, 18.65], [1.92, 14.99, 19.39], [0.44, 10.73, 20.59], [2.23, 12.86, 21.41], [2.24, 8.55, 21.36], [5.03, 10.74, 21.34], [4.93, 14.99, 21.3], [4.96, 13.81, 21.34], [4.91, 16.16, 21.27], [4.13, 10.75, 22.09], [2.29, 15.04, 23.63], [4.59, 8.59, 23.88], [4.56, 12.94, 24.04], [1.54, 15.01, 24.54], [1.74, 10.75, 24.02], [1.65, 9.58, 23.94], [1.84, 11.93, 24.09], [0.76, 14.94, 25.41], [2.25, 13.18, 48.5], [0.91, 10.32, 48.5], [0.27, 12.38, 47.7], [2.89, 15.24, 47.7], [3.68, 11.64, 47.26], [4.98, 14.49, 47.27], [2.23, 15.13, 45.57], [0.93, 12.28, 45.57], [0.21, 14.35, 44.96], [2.95, 11.49, 44.96], [3.68, 13.58, 44.31], [4.99, 10.73, 44.31], [2.24, 11.44, 42.71], [0.92, 14.3, 42.71], [0.2, 10.68, 42.05], [2.96, 13.53, 42.06], [3.67, 9.91, 41.4], [4.99, 12.77, 41.4], [2.24, 13.49, 39.8], [0.92, 10.64, 39.8], [0.2, 12.73, 39.14], [2.96, 9.87, 39.15], [3.67, 11.96, 38.49], [4.99, 14.82, 38.49], [2.24, 9.83, 36.89], [0.92, 12.69, 36.89], [0.2, 14.78, 36.23], [2.96, 11.93, 36.24], [3.67, 14.02, 35.58], [4.99, 11.16, 35.58], [2.24, 11.88, 33.98], [0.92, 14.74, 33.98], [0.2, 11.12, 33.32], [2.96, 13.98, 33.33], [3.67, 10.36, 32.67], [4.99, 13.22, 32.67], [2.24, 13.95, 31.07], [0.93, 11.1, 31.07], [0.2, 13.19, 30.41], [2.96, 10.33, 30.43], [3.68, 12.4, 29.79], [4.98, 9.53, 29.81], [2.23, 10.26, 28.14], [0.93, 13.12, 28.13], [0.21, 15.21, 27.47], [3.0, 12.37, 27.65], [3.65, 14.4, 26.88], [5.0, 11.53, 26.91], [2.25, 7.47, 48.5], [0.91, 4.61, 48.5], [0.27, 6.67, 47.7], [2.89, 9.52, 47.7], [3.68, 5.92, 47.26], [4.98, 8.78, 47.27], [2.23, 9.42, 45.57], [0.93, 6.57, 45.57], [0.21, 8.64, 44.96], [2.95, 5.78, 44.96], [3.68, 7.87, 44.31], [4.99, 5.01, 44.31], [2.24, 5.73, 42.71], [0.92, 8.59, 42.71], [0.2, 4.97, 42.05], [2.96, 7.82, 42.06], [3.67, 4.2, 41.4], [4.99, 7.06, 41.4], [2.24, 7.78, 39.8], [0.92, 4.93, 39.8], [0.2, 7.02, 39.14], [2.96, 4.16, 39.15], [3.67, 6.25, 38.49], [4.99, 9.11, 38.49], [2.24, 4.12, 36.89], [0.92, 6.98, 36.89], [0.2, 9.07, 36.23], [2.96, 6.21, 36.24], [3.67, 8.3, 35.58], [4.99, 5.45, 35.58], [2.24, 6.17, 33.98], [0.92, 9.03, 33.98], [0.2, 5.41, 33.32], [2.96, 8.27, 33.33], [3.67, 4.64, 32.67], [4.99, 7.5, 32.67], [2.24, 8.23, 31.06], [0.92, 5.39, 31.08], [0.2, 7.47, 30.42], [2.96, 4.62, 30.43], [3.67, 6.69, 29.75], [4.98, 3.83, 29.8], [2.23, 4.55, 28.17], [0.9, 7.4, 28.13], [0.16, 9.5, 27.67], [2.95, 6.64, 27.52], [3.67, 8.73, 26.88], [5.01, 5.84, 26.88], [2.25, 1.75, 48.5], [0.91, 16.04, 48.5], [0.27, 0.95, 47.7], [2.89, 3.81, 47.7], [3.68, 0.21, 47.26], [4.98, 3.07, 47.27], [2.23, 3.71, 45.57], [0.93, 0.85, 45.57], [0.21, 2.93, 44.96], [2.95, 0.07, 44.96], [3.68, 2.16, 44.31], [4.99, 16.44, 44.31], [2.24, 0.02, 42.71], [0.92, 2.88, 42.71], [0.2, 16.39, 42.05], [2.96, 2.11, 42.06], [3.67, 15.62, 41.4], [4.99, 1.35, 41.4], [2.24, 2.07, 39.8], [0.92, 16.35, 39.8], [0.2, 1.31, 39.14], [2.96, 15.59, 39.15], [3.67, 0.54, 38.49], [4.99, 3.4, 38.49], [2.24, 15.54, 36.89], [0.92, 1.27, 36.89], [0.2, 3.36, 36.23], [2.96, 0.5, 36.24], [3.67, 2.59, 35.58], [4.99, 16.88, 35.58], [2.24, 0.46, 33.98], [0.92, 3.32, 33.98], [0.2, 16.84, 33.32], [2.96, 2.55, 33.33], [3.67, 16.07, 32.67], [4.99, 1.79, 32.67], [2.23, 2.53, 31.08], [0.92, 16.8, 31.05], [0.2, 1.77, 30.43], [2.97, 16.04, 30.41], [3.68, 0.97, 29.8], [5.0, 15.26, 29.72], [2.26, 15.97, 28.1], [0.93, 1.7, 28.14], [0.16, 3.81, 27.66], [3.0, 0.94, 27.67], [3.65, 2.98, 26.91], [5.0, 0.18, 26.89]], "largest_force_eV_per_A": 0.171}, "notes_on_the_results": {"warnings": ["The joined cell has rearranged, moving an atom of N in KN₃ by 1.8 Å, and another search could end elsewhere.", "The comparison with measurements had no search of the whole zone, and took every spin–orbit shift from r²SCAN, so it doesn't test how the edges of FeSe₂ are found here."]}, "run_times": ["structure search with the learned potential PET-MAD and D3 (256 atoms): 662 s on 16 vCPUs (AMD EPYC).", "r²SCAN+rVV10 potentials and edges of a bulk crystal in our DFT code, 2 runs (6 to 8 atoms): 4 to 6 s each on 16 vCPUs (AMD EPYC).", "HSE06 band edges of a bulk crystal in our DFT code, 2 runs (6 to 8 atoms): 11 to 12 s each on 16 vCPUs (AMD EPYC).", "r²SCAN+rVV10 relaxation of a slab in our DFT code, 4 runs (112 to 256 atoms): 121 to 3,702 s each on 16 vCPUs (AMD EPYC, Intel Xeon).", "r²SCAN+rVV10 single point of a slab in our DFT code, 3 runs (112 to 256 atoms): 43 to 563 s each on 16 vCPUs (AMD EPYC, Intel Xeon).", "HSE06 band edges of KN₃, at listed points and over the zone, in our DFT code (8 atoms): 11 s on 16 vCPUs (AMD EPYC).", "HSE06 band edges of FeSe₂, at listed points and over the zone, in our DFT code (6 atoms): 11 s on 16 vCPUs (AMD EPYC)."]}